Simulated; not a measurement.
{"material": "amorphous Si₅₆La₂₇Al₁₇ oxide", "family": "silicate, aluminate and oxynitride glasses", "design": {"Al": 17, "Mg": 0, "Sr": 0, "La": 27, "Y": 0, "Sc": 0, "Ta": 0, "Ti": 0, "nitrogen": 0}, "nominal_atomic_percent": {"Si": 20.14, "La": 9.71, "Al": 6.12, "O": 64.03}, "method": "One small cell of this glass, which a learned potential quenched from the melt. r²SCAN in the DFT code relaxed the atoms without spin, in a cell whose volume the potential had set, and HSE06 was run on the result. A gap lies between a cell's highest filled and lowest empty levels at Γ, so tail and defect states count. The formation energy is from the elements' crystals and O₂ and N₂ molecules, with no correction. The quench is many orders of magnitude faster than any real melt's, and the glass has no hydrogen or pores, so a deposited film may be denser or lighter. This composition may crystallise or unmix when it is really melted.", "check_against_measurements": "None of these values has been checked against measurements.", "atoms_in_the_cell": {"Al": 5, "La": 9, "O": 53, "Si": 16}, "shows_crystalline_order": false, "formation_energy_ev_per_atom": -3.197, "r2scan_gap_ev": 4.42, "hse06_gap_ev": 5.539, "relaxation": {"converged": true, "steps": 6, "energy_change_ev": -0.14, "largest_force_left_ev_per_angstrom": 0.054}, "structure_from_the_learned_potential": {"cubic_cell_side_angstrom": 10.671, "positions_angstrom": {"Al": [[6.956, 3.569, 8.063], [4.896, 3.3, 5.622], [3.82, 9.08, 2.823], [9.378, 0.39, 2.237], [10.18, 7.331, 0.683]], "La": [[3.681, 4.127, 8.698], [0.175, 5.007, 8.386], [0.575, 9.329, 6.819], [1.308, 2.204, 0.394], [4.225, 6.509, 5.952], [8.058, 6.847, 6.348], [7.906, 10.116, 7.812], [6.398, 0.852, 3.47], [4.043, 3.421, 2.628]], "O": [[1.886, 0.877, 5.192], [3.774, 2.731, 0.111], [3.647, 2.409, 6.785], [4.974, 9.3, 4.156], [7.707, 7.55, 8.585], [2.063, 5.205, 6.776], [10.65, 3.669, 2.633], [2.411, 9.93, 3.228], [5.737, 8.309, 6.516], [9.578, 6.262, 10.03], [4.673, 9.961, 1.557], [5.146, 0.59, 9.942], [6.532, 5.954, 4.819], [2.156, 1.85, 2.646], [4.514, 5.681, 0.909], [5.834, 2.087, 1.467], [2.067, 7.478, 5.443], [4.038, 4.524, 4.67], [6.952, 5.884, 10.645], [0.458, 8.733, 0.395], [9.957, 9.738, 8.912], [6.523, 0.032, 5.755], [1.436, 0.317, 9.902], [7.88, 10.002, 2.308], [9.945, 0.468, 0.589], [3.983, 6.489, 8.439], [8.519, 4.518, 3.752], [7.926, 2.364, 7.248], [10.468, 6.448, 6.43], [9.735, 0.596, 6.718], [9.003, 8.79, 6.358], [8.012, 4.989, 8.412], [6.325, 4.964, 2.396], [1.634, 3.973, 9.716], [1.936, 8.219, 8.34], [5.632, 4.156, 7.023], [3.358, 7.452, 2.419], [6.244, 7.625, 1.885], [8.635, 7.898, 1.073], [2.446, 6.833, 10.556], [10.444, 2.983, 7.673], [6.3, 3.263, 4.383], [8.64, 1.918, 2.862], [9.732, 2.743, 5.147], [6.033, 3.008, 9.483], [4.357, 1.722, 4.575], [0.036, 0.301, 3.341], [2.227, 5.069, 1.966], [6.656, 9.36, 10.662], [4.156, 8.754, 9.865], [0.027, 6.319, 1.967], [0.934, 5.334, 4.311], [3.954, 10.39, 6.354]], "Si": [[7.369, 8.745, 1.34], [1.605, 0.586, 3.544], [8.016, 6.271, 9.486], [9.487, 2.174, 6.685], [5.275, 2.083, 10.612], [1.225, 6.123, 5.703], [3.12, 7.635, 9.235], [5.302, 9.639, 5.725], [6.063, 6.115, 1.282], [3.064, 6.377, 1.294], [9.412, 3.147, 3.628], [3.39, 1.15, 5.788], [6.915, 4.702, 3.903], [0.728, 5.151, 2.743], [0.136, 10.081, 10.257], [5.061, 9.808, 0.001]]}}, "structure_relaxed_by_dft": {"cubic_cell_side_angstrom": 10.671, "positions_angstrom": {"Al": [[6.942, 3.573, 8.045], [4.895, 3.31, 5.606], [3.794, 9.102, 2.85], [9.39, 0.377, 2.231], [10.156, 7.302, 0.697]], "La": [[3.649, 4.123, 8.664], [0.154, 5.004, 8.396], [0.595, 9.309, 6.837], [1.347, 2.114, 0.327], [4.29, 6.527, 5.987], [8.143, 6.826, 6.317], [7.912, 10.086, 7.785], [6.404, 0.884, 3.453], [3.994, 3.429, 2.636]], "O": [[1.864, 0.973, 5.205], [3.756, 2.75, 0.07], [3.701, 2.394, 6.768], [4.998, 9.276, 4.145], [7.724, 7.532, 8.549], [2.101, 5.195, 6.815], [0.002, 3.662, 2.676], [2.406, 9.945, 3.338], [5.783, 8.375, 6.532], [9.551, 6.228, 10.053], [4.625, 10.009, 1.583], [5.094, 0.595, 9.947], [6.557, 5.961, 4.817], [2.179, 1.833, 2.621], [4.507, 5.695, 0.977], [5.795, 2.099, 1.451], [2.162, 7.459, 5.481], [4.028, 4.536, 4.667], [6.899, 5.922, 10.619], [0.483, 8.673, 0.41], [9.944, 9.657, 8.924], [6.504, 0.095, 5.7], [1.433, 0.237, 9.861], [7.879, 10.001, 2.338], [9.975, 0.409, 0.59], [4.031, 6.497, 8.458], [8.53, 4.515, 3.775], [7.886, 2.351, 7.227], [10.524, 6.467, 6.433], [9.726, 0.583, 6.74], [9.017, 8.8, 6.323], [8.013, 4.969, 8.416], [6.372, 4.964, 2.381], [1.629, 3.929, 9.673], [1.971, 8.213, 8.346], [5.629, 4.182, 7.002], [3.296, 7.498, 2.396], [6.258, 7.631, 1.911], [8.619, 7.941, 1.019], [2.448, 6.783, 10.534], [10.378, 2.993, 7.685], [6.31, 3.272, 4.37], [8.654, 1.928, 2.821], [9.696, 2.705, 5.148], [6.014, 2.999, 9.463], [4.343, 1.739, 4.522], [0.039, 0.339, 3.342], [2.203, 5.087, 1.964], [6.629, 9.403, 0.036], [4.148, 8.741, 9.916], [10.628, 6.303, 2.019], [0.983, 5.349, 4.334], [3.93, 10.39, 6.288]], "Si": [[7.355, 8.766, 1.356], [1.607, 0.619, 3.567], [8.006, 6.264, 9.476], [9.452, 2.157, 6.694], [5.249, 2.095, 10.597], [1.289, 6.127, 5.736], [3.14, 7.622, 9.245], [5.315, 9.668, 5.7], [6.062, 6.13, 1.298], [3.045, 6.391, 1.304], [9.412, 3.139, 3.632], [3.392, 1.166, 5.751], [6.926, 4.711, 3.895], [0.722, 5.157, 2.773], [0.139, 10.005, 10.249], [5.031, 9.826, 0.034]]}}, "run_times": ["a learned potential's quench at 7 K/ps in LAMMPS, 4 melts to a run, 4 runs (403 atoms): 3,891 to 4,609 s each on 4 vCPUs (AMD EPYC).", "a learned potential's quench of 6 small cells in LAMMPS (78 atoms): 191 s on 4 vCPUs (AMD EPYC).", "r²SCAN relaxation, 6 runs (78 to 83 atoms): 29 to 55 s each on 16 vCPUs (AMD EPYC, Intel Xeon).", "r²SCAN single point, 6 runs (78 to 83 atoms): 7 to 20 s each on 16 vCPUs (AMD EPYC, Intel Xeon).", "HSE06 single point, 6 runs (78 to 83 atoms): 13 to 32 s each on 16 vCPUs (AMD EPYC, Intel Xeon)."]}